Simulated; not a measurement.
{"formula": "Fr2CuTaS4", "space_group": "Fddd", "property": "Bader charges", "method": {"name": "r²SCAN+rVV10, with Bader's analysis of the density", "program": "our DFT code", "known_error": "In our tests on over 100 crystals, our DFT code's and VASP's mean charges of an element differed by 0.01 e in the median, and by about 0.3 e at most, in perchlorates, where our DFT code's match a calculation with all the electrons."}, "notes": ["A Bader charge is not an oxidation state: in a salt it's usually smaller, and in an alloy it also counts how the atoms share the space.", "Our own script averages the atoms' charges, and gives any maximum of the density on a bond between two like atoms of a non-metal or metalloid to those atoms.", "The values leave out spin–orbit coupling.", "The remaining notes are on the crystal's structure and ground state.", "Nearly all the compounds of Fr from which the hull is built are copies of like elements' compounds, so a missing competing phase is likelier than usual.", "r²SCAN+rVV10 puts Cu's and Ag's filled d levels too high, so such a compound's gap is typically 0.6 to 1.1 eV too narrow, and can close."], "values": {"mean_charges_e": {"Fr": 0.84, "Cu": 0.46, "Ta": 2.0, "S": -1.04}, "mean_basin_volumes_Å3": {"Fr": 42.5, "Cu": 13.8, "Ta": 14.3, "S": 33.7}}, "structure": {"origin_choice": 2, "cell": {"a": 5.6, "b": 14.335, "c": 24.71}, "sites": [["Fr", "16g", 0.125, 0.125, 0.3005], ["Cu", "8a", 0.125, 0.125, 0.125], ["Ta", "8b", 0.125, 0.125, 0.625], ["S", "32h", 0.119, 0.283, 0.8235]], "relaxed_in": "r²SCAN+rVV10", "starting_structure": "a guess, made by putting other elements into another crystal's structure, with its cell estimated from like compounds, by learned potentials and a fit to DFT's volumes"}, "ground_state": {"method": "r²SCAN+rVV10", "program": "our DFT code", "energy_above_hull_meV_per_atom": 0, "magnetic_order": "none"}, "run_times": {"this_property": ["Our DFT code, r²SCAN+rVV10 single point with Bader charges (16 atoms, 80 k-points): 17 s on 16 vCPUs (AMD EPYC)."]}}